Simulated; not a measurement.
{"property": "how strain changes a point defect's energies", "host": "silicon", "formula": "Si", "defect": "an interstitial Re", "symbol": "Re_i", "method": "Plane-wave PAW DFT, in a supercell of 256 sites with one k-point away from Γ, Gaussian smearing of 0.01 eV and no symmetry, at 0 K and without vibrations, dispersion or spin–orbit coupling. Each charge starts from its own lowest site, structure and spin, which a search of many sites, rebonded shapes and random moves had found in r²SCAN and HSE06, without strain. HSE06 relaxed the atoms to 0.005 eV/Å without strain, and to 0.01 at each strain of the series. DD-r²SCAN and r²SCAN each moved the atoms again, without strain. Each method has its own lattice and elastic constants, and its cutoff's middle is 390 eV in HSE06, 450 eV in DD-r²SCAN and 450 eV in r²SCAN. DD-r²SCAN is a dielectric-dependent global hybrid on r²SCAN, whose 8.5% of exact exchange is the inverse of r²SCAN's optical permittivity. G₀W₀ gives only the slope of the host's gap, on r²SCAN's orbitals and lattice and among 6×6×6 k-points, and warned that its gap or screening isn't converged. Each relaxed cell was searched for lower electronic states, with an open shell's net spin held. A strained one starts from the unstrained structure and magnetic order, so another form may come lower under strain. Dipoles come from the stress less the perfect supercell's, averaged over the defect's own symmetry. Charged formation energies have Kumagai and Oba's correction, with r²SCAN's static permittivity and its slope in the strain. Their dipoles take the band edge's own slope, in place of the program's estimated offset.", "known_error": "Against measurements, and as a share of their mean size, HSE06 missed the volumes of 12 dopants in Si, Ge, GaAs and diamond by 20% on average, the pressure shifts of 16 levels in Si, Ge, GaAs and InP by 19%, and the traceless dipoles of 6 defects in Si and diamond by 26%, with every clear sign right. Most of those levels' shifts are largely the band's own. No other host was checked, and so no oxide or nitride.", "definitions": "Strain and stress are positive in tension. The conventional cell's a lies along x and its b in the plane of x and y, and tensors are listed as xx, yy, zz, yz, xz and xy. The elastic dipole is minus the formation energy's slope in the strain, with the atoms' chemical potentials fixed. The relaxation volume is that energy's slope in the pressure, where 1 Å³ is 6.24 meV/GPa. It's the crystal's change of volume at a fixed number of sites. An atom's listed neighbours are only its nearest, and may leave out bonds that are over about a tenth longer. A charged defect's values depend on where its electrons go, and have the Fermi level tied to the valence band's top unless they name the conduction band. Where a strain splits either edge, dipoles and slopes take its mean, while the series takes the highest valence state and the lowest conduction one. Under biaxial strain the crystal is a film on the named plane with a free face, and under uniaxial stress a bar along the named direction with free sides, both by linear elasticity.", "notes": [], "host_crystal": {"space_group": "Fd-3m", "a_b_c_Å": {"HSE06": [5.439, 5.439, 5.439], "DD-r²SCAN": [5.438, 5.438, 5.438], "r²SCAN": [5.444, 5.444, 5.444]}, "volume_per_atom_Å3": {"HSE06": 20.11, "DD-r²SCAN": 20.1, "r²SCAN": 20.17}, "bulk_modulus_GPa": {"HSE06": 98, "DD-r²SCAN": 99, "r²SCAN": 97}, "elastic_constants_in_HSE06_GPa": {"C11": 169, "C12": 63, "C44": 81}, "band_gap_eV": {"HSE06": 1.14, "DD-r²SCAN": 1.13, "r²SCAN": 0.77}, "gap_under_pressure_meV_per_GPa": {"HSE06": -17.8, "DD-r²SCAN": -17.0, "r²SCAN": -17.7, "G₀W₀": -15.4}, "dipole_to_add_per_unit_charge_for_the_conduction_band_in_HSE06_eV": [-1.7, -1.7, -1.7, 0.0, 0.0, 0.0]}, "states": [{"charge": 1, "net_spin_μB": 0, "structure_in_HSE06": {"point_group_within_0.04_Å": "-43m", "in_words": "One Re lies between the sites, with 4 Si at 2.44 Å and 6 Si at 2.73 Å.", "nearest_atoms_Å": ["Re 0.00 0.00 0.00", "Si -1.41 -1.41 -1.41", "Si 1.41 -1.41 1.41", "Si 1.41 1.41 -1.41", "Si -1.41 1.41 1.41", "Si 0.00 0.00 2.73", "Si 0.00 -2.73 0.00", "Si 0.00 0.00 -2.73", "Si 2.73 0.00 0.00", "Si 0.00 2.73 0.00", "Si -2.73 0.00 0.00"]}, "Bader_charges_and_volumes_in_HSE06": "Re -0.44 e and 19.9 Å³", "elastic_dipole_eV": {"HSE06": [1.1, 1.1, 1.1, 0.0, 0.0, 0.0], "DD-r²SCAN": [1.2, 1.2, 1.2, 0.0, 0.0, 0.0], "r²SCAN": [1.1, 1.1, 1.1, 0.0, 0.0, 0.0]}, "relaxation_volume_Å3": {"HSE06": 1.8, "DD-r²SCAN": 1.9, "r²SCAN": 1.8}, "relaxation_volume_with_the_Fermi_level_at_the_conduction_band_Å3": {"HSE06": -1.0, "DD-r²SCAN": -0.8, "r²SCAN": -1.0}, "slopes_of_the_formation_energy": {"meV_per_%_of_biaxial_strain": {"(0 0 1)": {"HSE06": -14, "DD-r²SCAN": -15, "r²SCAN": -14}}, "meV_per_%_of_strain_under_uniaxial_stress": {"[1 1 0]": {"HSE06": -7, "DD-r²SCAN": -7, "r²SCAN": -7}}}}, {"charge": 0, "net_spin_μB": 1, "structure_in_HSE06": {"point_group_within_0.04_Å": "-43m", "in_words": "One Re lies between the sites, with 4 Si at 2.45 Å and 6 Si at 2.71 to 2.72 Å. The largest moments, in μB, are 0.37 on Re.", "nearest_atoms_Å": ["Re 0.00 0.00 0.00", "Si -1.41 1.41 1.41", "Si -1.41 -1.41 -1.41", "Si 1.41 -1.41 1.41", "Si 1.41 1.41 -1.41", "Si 0.00 -2.71 0.00", "Si 0.00 2.71 0.00", "Si 0.00 0.00 -2.72", "Si -2.72 0.00 0.00", "Si 2.72 0.00 0.00", "Si 0.00 0.00 2.72"]}, "Bader_charges_and_volumes_in_HSE06": "Re -0.47 e and 19.9 Å³", "elastic_dipole_eV": {"HSE06": [0.1, 0.1, 0.1, 0.0, 0.0, 0.0], "DD-r²SCAN": [0.1, 0.1, 0.1, 0.0, 0.0, 0.0], "r²SCAN": [0.0, 0.0, 0.0, 0.0, 0.0, 0.0]}, "relaxation_volume_Å3": {"HSE06": 0.1, "DD-r²SCAN": 0.1, "r²SCAN": -0.1}, "slopes_of_the_formation_energy": {"meV_per_%_of_biaxial_strain": {"(0 0 1)": {"HSE06": -1, "DD-r²SCAN": -1, "r²SCAN": 0}}, "meV_per_%_of_strain_under_uniaxial_stress": {"[1 1 0]": {"HSE06": 0, "DD-r²SCAN": 0, "r²SCAN": 0}}}}, {"charge": -1, "net_spin_μB": 2, "structure_in_HSE06": {"point_group_within_0.04_Å": "-43m", "in_words": "One Re lies between the sites, with 4 Si at 2.46 Å and 6 Si at 2.70 Å. The largest moments, in μB, are 0.68 on Re, 0.14 on Si, 0.14 on Si and 0.14 on Si.", "nearest_atoms_Å": ["Re 0.00 0.00 0.00", "Si -1.42 1.42 1.42", "Si -1.42 -1.42 -1.42", "Si 1.42 -1.42 1.42", "Si 1.42 1.42 -1.42", "Si 0.00 0.00 -2.70", "Si -2.70 0.00 0.00", "Si 0.00 -2.70 0.00", "Si 2.70 0.00 0.00", "Si 0.00 2.70 0.00", "Si 0.00 0.00 2.70"]}, "Bader_charges_and_volumes_in_HSE06": "Re -0.49 e and 19.8 Å³", "elastic_dipole_eV": {"HSE06": [-1.1, -1.1, -1.1, 0.0, 0.0, 0.0], "DD-r²SCAN": [-1.0, -1.0, -1.0, 0.0, 0.0, 0.0], "r²SCAN": [-1.2, -1.2, -1.2, 0.0, 0.0, 0.0]}, "relaxation_volume_Å3": {"HSE06": -1.8, "DD-r²SCAN": -1.7, "r²SCAN": -2.0}, "relaxation_volume_with_the_Fermi_level_at_the_conduction_band_Å3": {"HSE06": 1.0, "DD-r²SCAN": 1.0, "r²SCAN": 0.9}, "slopes_of_the_formation_energy": {"meV_per_%_of_biaxial_strain": {"(0 0 1)": {"HSE06": 14, "DD-r²SCAN": 13, "r²SCAN": 15}}, "meV_per_%_of_strain_under_uniaxial_stress": {"[1 1 0]": {"HSE06": 6, "DD-r²SCAN": 6, "r²SCAN": 7}}}}], "levels": [{"transition": "(+1/0)", "above_the_valence_band_eV": {"HSE06": 0.77, "DD-r²SCAN": 0.7, "r²SCAN": 0.5}, "growth_of_its_distance_from_the_valence_band_meV_per_GPa": {"HSE06": -11, "DD-r²SCAN": -11, "r²SCAN": -12}, "growth_of_its_distance_from_the_conduction_band_meV_per_GPa": {"HSE06": -7, "DD-r²SCAN": -6, "r²SCAN": -6}}, {"transition": "(0/-1)", "above_the_valence_band_eV": {"HSE06": 1.08, "DD-r²SCAN": 0.99, "r²SCAN": 0.76}, "growth_of_its_distance_from_the_valence_band_meV_per_GPa": {"HSE06": -12, "DD-r²SCAN": -11, "r²SCAN": -12}, "growth_of_its_distance_from_the_conduction_band_meV_per_GPa": {"HSE06": -6, "DD-r²SCAN": -6, "r²SCAN": -6}}], "agreement_of_the_methods": "Each of the defect's volumes and slopes has 3 methods. Of the 10 that aren't close to zero, they agree on every sign, and their range is a median 10% of the largest size. They agree on the order of the charges' volumes.", "series_in_HSE06": {"hydrostatic_pressure": {"volume_change_%": [-1.5, 0.0, 1.5], "pressure_GPa": [1.52, 0.0, -1.42], "band_gap_eV": [1.109, 1.136, 1.162], "charge_+1": {"change_in_formation_energy_meV": [19, 0, -15], "the_same_at_the_conduction_band_meV": [-8, 0, 11], "mean_distance_from_Re_to_its_4_nearest_Si_Å": [2.433, 2.439, 2.445]}, "charge_0": {"change_in_formation_energy_meV": [2, 0, 0], "mean_distance_from_Re_to_its_10_nearest_Si_Å": [2.599, 2.609, 2.62]}, "charge_-1": {"change_in_formation_energy_meV": [-16, 0, 17], "mean_distance_from_Re_to_its_10_nearest_Si_Å": [2.593, 2.603, 2.613]}, "(+1/0)_above_the_valence_band_eV": [0.757, 0.774, 0.79], "(0/-1)_above_the_valence_band_eV": [1.064, 1.082, 1.099]}, "biaxial_strain_on_(0 0 1)": {"strain_%": [-2.0, -1.0, 0.0, 1.0, 2.0], "stress_GPa": [-3.92, -1.9, 0.0, 1.8, 3.49], "volume_change_per_unit_strain": 1.26, "band_gap_eV": [0.89, 1.015, 1.136, 0.965, 0.799], "rise_of_the_valence_top_beyond_its_mean_slope_meV": [97, 46, 0, 86, 169], "what_spin–orbit_coupling_would_add_to_that_rise_meV": [0, 0, 0, -14, -16], "charge_+1": {"change_in_formation_energy_meV": [132, 62, 0, 74, 149], "the_same_at_the_conduction_band_meV": [-114, -59, 0, -98, -188], "mean_distance_from_Re_to_its_4_nearest_Si_Å": [2.429, 2.434, 2.439, 2.444, 2.449]}, "charge_0": {"change_in_formation_energy_meV": [-12, -4, 0, -4, -7], "mean_distance_from_Re_to_its_10_nearest_Si_Å": [2.592, 2.6, 2.609, 2.618, 2.627]}, "charge_-1": {"change_in_formation_energy_meV": [-145, -65, 0, -78, -165], "mean_distance_from_Re_to_its_10_nearest_Si_Å": [2.586, 2.595, 2.603, 2.612, 2.621]}, "(+1/0)_above_the_valence_band_eV": [0.63, 0.708, 0.774, 0.697, 0.619], "(0/-1)_above_the_valence_band_eV": [0.949, 1.021, 1.082, 1.009, 0.924], "notes": ["At -2%, -1%, +1% and +2%, (0/-1) lies in the conduction band, so the charge -1 isn't stable in the gap there, though the supercell holds it."]}, "uniaxial_stress_along_[1 1 0]": {"strain_%": [-1.0, 0.0, 1.0], "stress_GPa": [-1.76, 0.0, 1.7], "volume_change_per_unit_strain": 0.59, "band_gap_eV": [1.027, 1.136, 1.048], "rise_of_the_valence_top_beyond_its_mean_slope_meV": [74, 0, 40], "what_spin–orbit_coupling_would_add_to_that_rise_meV": [-13, 0, -5], "charge_+1": {"change_in_formation_energy_meV": [80, 0, 32], "the_same_at_the_conduction_band_meV": [-30, 0, -56], "mean_distance_from_Re_to_its_4_nearest_Si_Å": [2.437, 2.439, 2.441]}, "charge_0": {"change_in_formation_energy_meV": [-4, 0, -4], "mean_distance_from_Re_to_its_10_nearest_Si_Å": [2.605, 2.609, 2.613]}, "charge_-1": {"change_in_formation_energy_meV": [-84, 0, -37], "mean_distance_from_Re_to_its_10_nearest_Si_Å": [2.599, 2.603, 2.607]}, "(+1/0)_above_the_valence_band_eV": [0.691, 0.774, 0.739], "(0/-1)_above_the_valence_band_eV": [1.001, 1.082, 1.048]}}, "run_times": ["HSE06 relaxation and search for lower states of the perfect supercell, in the DFT code (256 atoms): 30 s on one H200.", "HSE06 relaxation and search for lower states, in the DFT code, 3 runs (257 atoms): 45 to 94 s each on one H200.", "HSE06 relaxations and searches for lower states under strain of the perfect supercell, in the DFT code, 2 runs (256 atoms): 59 to 105 s each on one H100.", "HSE06 relaxations and searches for lower states under strain of the perfect supercell, in the DFT code (256 atoms): 61 s on one H200.", "HSE06 relaxations and searches for lower states under strain, in the DFT code, 3 runs (257 atoms): 263 to 826 s each on one H200.", "DD-r²SCAN relaxation and search for lower states of the perfect supercell, in the DFT code (256 atoms): 47 s on one H200.", "DD-r²SCAN relaxation and search for lower states, in the DFT code, 3 runs (257 atoms): 54 to 146 s each on one H200.", "r²SCAN relaxation and search for lower states of the perfect supercell, in the DFT code (256 atoms): 158 s on 16 vCPUs (AMD EPYC).", "r²SCAN relaxation and search for lower states, in the DFT code, 3 runs (257 atoms): 385 to 1,208 s each on 16 vCPUs (AMD EPYC, Intel Xeon)."]}